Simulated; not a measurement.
{"property": "cleavage", "host": "AlAs", "host_structure": "zinc-blende", "plane": "(1 1 0)", "series": ["The cleavage of zinc-blende AlAs", "The cleavage of zinc-blende crystals on (1 1 0)"], "definition": "The work of separation is the energy to part the crystal at a cut, per unit area, and so is the sum of the two new faces' energies. The rigid one moves the two sides apart with no atom relaxed, and the traction is its slope with the opening. The cut is the one with the lowest relaxed work that was found in the plane's own cell, and the lowest work also counts any wider cell that was searched. Griffith's toughness is the stress intensity at which a sharp mode-I crack on this plane releases the lowest work, by anisotropic elasticity in plane strain. It is given as a range over the directions of the crack's front. It leaves out lattice trapping and plastic flow, so a ductile metal's real toughness is far higher. The z axis is the plane's normal, so a slab's upper face is (1 1 0).", "method": "r²SCAN in VASP 6.6.1 (a patched build), on 18 atoms that are 18.1 Å thick, in a cell of 4.01 × 5.68 Å, with about 12.5 Å of vacuum once they're apart. The learned potential PET-MAD ranked 2 cuts of the plane's own cell, and searched the lowest for other forms, in 34 relaxations from shakes and bursts of heat. It searched 3 doubled cells and the 2×2 one likewise, for reconstructions and stepped cuts, in 1567 more. r²SCAN then relaxed the starts that are listed, and every value and structure here is DFT's. No atom was added or removed, and a reconstruction of a longer period would be missed. Proposed forms in which a layer peels off were left out, since in a metastable crystal they begin another phase. So were clean faces on which the search's heat or hard shakes had put an atom on another element's site, or sunk one metal below another, which takes diffusion. The slab's middle, with 6 of its atoms, was held as in the crystal. The rest was relaxed on 20 k-points, and the energy is on 64 k-points, with Gaussian smearing of 0.1 eV and, where its faces differ, a dipole correction. A relaxation had that only if the slab has a gap and its two vacuum levels differ by over 1 eV. The closed cell has the same points in the plane, and its cut was opened by lengthening its third vector, with fewer points along that as it opens. All values are from plane waves to 600 eV and the PAW datasets Al and As_d. Stresses were corrected for the basis's Pulay stress. Moments, parallel on each face, were tried on the atoms that lose bonds, in the rigid cut and in any low slab with a gap under 0.6 eV. A magnetic state is given if it's over 4 meV lower, so where moments are just setting in, a traction can be too high by a few per cent of the peak. PBEsol and r²SCAN+rVV10 repeated the key energies, and the traction at r²SCAN's peak, as single points on its structures, strained to their own lattices, but for r²SCAN+rVV10, which is on r²SCAN's. HSE06 repeated the relaxed work on the unstrained structures and 12 k-points, with r²SCAN's change to the finer mesh added. The other functionals had the starting moments of r²SCAN's magnetic states, and tried no others. Bader's charges are from critic2. Neighbours are listed out to 3.00 Å, or to 1.22 times the nearest one's distance if that is more, and gaps are those on the k-mesh. There is no spin–orbit coupling, zero-point motion or temperature.", "known_errors": "On the cases calculated so far, the main method missed its check against published measurements, most of them taken from abstracts or at second hand: Griffith's toughness was off by 31% (0.18 MPa√m) at the median of 37 measured planes of brittle crystals, and too low in 25, and the order was right in 92% of the pairs whose measurements differ by over 30%. The plane of lowest toughness was one that is seen to cleave most readily in 36 of 47 crystals. In a sample of planes, a finer k-mesh or a thicker slab moved the work by under 1%, but by 3% where a face reconstructs deeply. Single points in a second code, our DFT code, on the same structures gave most works within 2%, and all within about 4%. With dispersion a slab still attracts its images: twice the vacuum raised such functionals' works by up to 0.013 J/m², which is 3% of a layered crystal's. A harder search of the wider cells was then added wherever a wider form competes, except in metallic elements, but such a plane may have a still lower one. The traction is that of the cut of the lowest rigid work, and on the learned potential another cut's peak is over 10% lower in 4% of planes.", "rigid_work_of_separation_J_per_m2": {"r2SCAN": 2.76, "PBEsol": 2.65, "r2SCAN+rVV10": 3.01}, "relaxed_work_of_separation_J_per_m2": {"r2SCAN": 1.72, "PBEsol": 1.631, "r2SCAN+rVV10": 1.974, "HSE06": 1.624}, "agreement_on_the_lowest_work": "The methods span 0.35 J/m², or 20% of their mean size.", "peak_traction_GPa": {"r2SCAN": 17.5, "PBEsol": 16.7, "r2SCAN+rVV10": 18.0}, "agreement_on_the_traction": "The methods span 1.3 GPa, or 7% of their mean size.", "opening_at_the_peak_r2SCAN_ang": 0.66, "Griffith_toughness_r2SCAN_MPa_sqrt_m": [0.439, 0.473], "stiffness_along_the_normal_r2SCAN_GPa": 145, "cut": {"bonds_broken_in_the_cell": "2 Al–As of 2.46 Å", "outermost_atoms": "1 Al + 1 As on both faces", "gap_between_its_atomic_planes_ang": 2.01, "bonds_broken_per_nm2": 8.8, "rigid_work_per_broken_bond_r2SCAN_eV": 1.96}, "perfect_crystal_r2SCAN": {"space_group": "F-43m (216)", "conventional_cell_to_which_the_indices_refer": {"a_ang": 5.675}, "gap_eV": 1.81, "atoms": [{"element": "Al", "neighbours_ang": "4 As at 2.457", "bader_charge_e": 2.02}, {"element": "As", "neighbours_ang": "4 Al at 2.457", "bader_charge_e": -2.02}]}, "rigid_opening_r2SCAN": {"columns": ["opening_ang", "energy_J_per_m2", "traction_GPa", "gap_eV"], "rows": ["0 | 0.0 | 0.0 | 1.81", "0.15 | 0.068 | 8.4 | 1.79", "0.3 | 0.236 | 13.6 | 1.76", "0.45 | 0.463 | 16.3 | 1.73", "0.6 | 0.718 | 17.4 | 1.7", "0.66 | 0.823 | 17.5 | 1.68", "0.8 | 1.066 | 17.1 | 1.63", "1.05 | 1.471 | 15.1 | 1.5", "1.4 | 1.932 | 11.2 | 1.34", "1.9 | 2.356 | 6.01 | 1.2", "2.6 | 2.62 | 2.15 | 1.05", "3.6 | 2.732 | 0.48 | 1.01", "apart | 2.765 | – | 1.0"]}, "starts_on_the_coarser_mesh_r2SCAN": [{"start": "the rigid cut", "work_J_per_m2": 1.72, "ended": "as the one given"}, {"start": "a shake of the best", "work_J_per_m2": 1.72}], "relaxed_slab_r2SCAN": {"slab_gap_eV": 1.32, "ionisation_energy_of_the_highest_filled_level_which_may_be_a_surface_state_eV": 5.62, "outermost_atoms_of_either_face": [{"element": "As", "depth_ang": 0.0, "moved_outwards_ang": 0.21, "moved_sideways_ang": 0.16, "neighbours_ang": "2 Al at 2.415, 1 Al at 2.461", "bader_charge_e": -1.84}, {"element": "Al", "depth_ang": 0.68, "moved_outwards_ang": -0.47, "moved_sideways_ang": 0.42, "neighbours_ang": "3 As at 2.416", "bader_charge_e": 1.88}, {"element": "Al", "depth_ang": 2.13, "moved_outwards_ang": 0.09, "moved_sideways_ang": 0.02, "neighbours_ang": "3 As at 2.462, 1 As at 2.489", "bader_charge_e": 1.99}, {"element": "As", "depth_ang": 2.23, "moved_outwards_ang": -0.01, "moved_sideways_ang": 0.01, "neighbours_ang": "1 Al at 2.417, 2 Al at 2.463, 1 Al at 2.474", "bader_charge_e": -2.02}], "structure": {"cell_ang": [[4.013, 0.0, 0.0], [0.0, 5.675, 0.0], [0.0, 0.0, 28.6]], "atoms_ang": ["Al 4.013 6.097 6.721", "As 2.006 1.581 6.041", "Al 6.019 8.494 8.168", "As 4.013 4.243 8.271", "Al 8.026 11.360 10.281", "As 6.019 7.117 10.242", "Al 10.032 14.188 12.269", "As 8.026 9.932 12.269", "Al 12.039 17.026 14.276", "As 10.032 12.769 14.276", "Al 14.045 19.863 16.282", "As 12.039 15.607 16.282", "Al 16.052 22.711 18.271", "As 14.045 18.467 18.309", "Al 18.058 25.519 20.383", "As 16.052 21.268 20.281", "Al 20.065 28.798 21.831", "As 18.058 24.282 22.511"]}}, "run_times": ["r²SCAN relaxation of the crystal, in VASP (2 atoms): 198 s on 16 vCPUs (AMD EPYC).", "a search of cuts and their faces on the learned potential PET-MAD (18 atoms): 205 s on 16 vCPUs (AMD EPYC).", "r²SCAN relaxation of a slab, in VASP (18 atoms): 715 s on 16 vCPUs (AMD EPYC).", "r²SCAN relaxation of a slab, from a shake, in VASP (18 atoms): 572 s on 16 vCPUs (AMD EPYC).", "r²SCAN single point of the closed cell, in VASP, 2 runs (18 atoms): 87 to 261 s each on 16 vCPUs (AMD EPYC).", "r²SCAN single point of a slab, in VASP, 3 runs (18 atoms): 191 to 2,002 s each on 16 vCPUs (AMD EPYC).", "r²SCAN single point of a partly opened cut, in VASP, 11 runs (18 atoms): 266 to 525 s each on 16 vCPUs (AMD EPYC, Intel Xeon).", "PBEsol relaxation of the crystal, in VASP (2 atoms): 16 s on 16 vCPUs (AMD EPYC).", "PBEsol single point of the closed cell, in VASP (18 atoms): 136 s on 16 vCPUs (AMD EPYC).", "PBEsol single point of a slab, in VASP, 2 runs (18 atoms): 223 s each on 16 vCPUs (AMD EPYC).", "PBEsol single point of a partly opened cut, in VASP (18 atoms): 151 s on 16 vCPUs (AMD EPYC).", "r²SCAN+rVV10 single point of the closed cell, in VASP (18 atoms): 373 s on 16 vCPUs (AMD EPYC).", "r²SCAN+rVV10 single point of a slab, in VASP, 2 runs (18 atoms): 430 to 473 s each on 16 vCPUs (AMD EPYC).", "r²SCAN+rVV10 single point of a partly opened cut, in VASP (18 atoms): 558 s on 16 vCPUs (AMD EPYC).", "HSE06 single point of the closed cell, in VASP (18 atoms): 1,382 s on 32 vCPUs (AMD EPYC).", "HSE06 single point of a slab, in VASP (18 atoms): 1,241 s on 32 vCPUs (Intel Xeon).", "a search of faces in a wider cell on the learned potential PET-MAD, 4 runs (36 to 72 atoms): 955 to 3,729 s each on 16 vCPUs (AMD EPYC).", "r²SCAN phonons and stiffness of the unstrained crystal, in VASP (32 atoms): 2,181 s on 32 vCPUs (AMD EPYC)."]}